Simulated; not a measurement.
{"title": "Diffusion of Nb through TiSi₂, as an interstitial", "series": ["Guests in TiSi₂, between the sites", "Nb in silicides, between the sites"], "method": "Plane-wave PAW DFT in our DFT code, in a neutral periodic cell of the ideal crystal, of fixed size, at 0 K, with no zero-point energy or spin–orbit coupling. The learned potential PET-OMat-S 1.0 proposed starting structures, and gives none of the values. r²SCAN relaxed them with quicker settings: a 2×2×2 k-mesh, a smearing of 0.2 eV, coarser grids, larger cores for a host's late metals, and plane waves that fade out around 390 eV. r²SCAN's energies are single points at those structures, on a 6×6×5 mesh (interpolated from a coarser one) with that cutoff at 390 eV and a search for lower electronic and magnetic states, and are extrapolated from a smearing of 0.1 eV to none. PBEsol, RPBE and optB86b-vdW gave single points on the coarse mesh, with spin only where r²SCAN has moments and with those structures stretched to each one's own lattice, and take r²SCAN's correction for the mesh.", "search": "The potential found 24 forms and tried 97 paths between them. r²SCAN then made 28 relaxations, screened the saddles that could matter by single points, and made 13 climbing-image elastic bands, from bent starts. No saddle's vibrations were calculated. The search lets the guest push out a host atom that stays near, but adds no other defect to the ideal crystal. This is diffusion through the perfect lattice, while in a real film grain boundaries are often much faster.", "definitions": "The migration barrier is the highest saddle of the lowest path found on which the guest can travel without end, over the defect's lowest form. The highest saddle over the guest's own element is the solution energy plus the barrier. The guest comes from body-centred cubic Nb. A relaxation volume is by how much the defect would swell the crystal at a fixed shape (which the bulk modulus also assumes), and directions are on the conventional cell's three axes.", "known_errors": "Interstitials' barriers in compounds haven't been checked against measurements. In tests, a final mesh 1.6 times as dense moved 9 barriers by 0.01 eV on average (0.4% of their size, and 0.03 eV at most), and 21 vacancies' formation energies by 0.03 eV on average (1.4% of their size, and 0.13 eV at most). Cells of twice the size moved 14 barriers by 0.09 eV on average (3.0% of their size, and 0.39 eV at most), and 12 vacancies' formation energies by 0.07 eV on average (2.3% of their size, and 0.29 eV at most). VASP in our DFT code's place moved 7 barriers by 0.01 eV on average (0.3% of their size, and 0.02 eV at most), and 4 vacancies' formation energies by 0.01 eV on average (0.3% of their size, and 0.02 eV at most). The search can miss a lower path or form. Of 53 routes that a test searched again, twice as hard and with other potentials, 4 ended with a saddle or a resting form over 0.1 eV lower, and 2 with one that much higher, by up to 23% of the barrier. ", "host": {"name": "TiSi₂", "structure": "the C54 phase", "space_group": "Fddd (70)", "r²SCAN lattice constants, Å": [4.779, 8.227, 8.523], "r²SCAN bulk modulus, GPa": 151, "supercell": "96 sites, at least 11.85 Å from their images", "formation energy, eV per atom": {"r²SCAN": -0.53, "PBEsol": -0.67, "RPBE": -0.52, "optB86b-vdW": -0.55}, "r²SCAN mean Bader charges, e": {"Ti": 1.25, "Si": -0.62}, "r²SCAN chemical potentials, in eV from the pure elements'": {"Ti-rich": {"Ti": 0.0, "Si": -0.79}, "Si-rich": {"Ti": -1.59, "Si": 0.0}}}, "values": {"migration barrier, eV": {"r²SCAN": 1.78, "PBEsol": 1.73, "RPBE": 1.62, "optB86b-vdW": 1.68}, "solution energy, eV": {"r²SCAN": 2.4, "PBEsol": 2.7, "RPBE": 2.45, "optB86b-vdW": 2.46}, "highest saddle over the guest's own element, eV": {"r²SCAN": 4.18, "PBEsol": 4.43, "RPBE": 4.07, "optB86b-vdW": 4.13}, "directions": "That barrier is for travel along [1 0 1] or any equivalent.", "migration barrier in all three dimensions, eV": {"r²SCAN": 1.91, "PBEsol": 1.87, "RPBE": 1.71, "optB86b-vdW": 1.77}, "with the guest never resting on a host atom's site": {"lowest such form over the lowest of all, eV": {"r²SCAN": 0.44, "PBEsol": 0.47, "RPBE": 0.41, "optB86b-vdW": 0.44}, "migration barrier from that form, eV": {"r²SCAN": 1.47, "PBEsol": 1.41, "RPBE": 1.29, "optB86b-vdW": 1.33}}, "agreement": "r²SCAN, PBEsol, RPBE and optB86b-vdW put the migration barrier from 1.62 to 1.78 eV, a spread of 9% of r²SCAN's value."}, "rates": {"about": "Each is log₁₀ of a rate in s⁻¹, as ν exp(−E/kT) with that functional's energy. ν is 3.4 THz, the frequency in a sine-shaped well of the limiting hop's r²SCAN height, length and mass. That leaves out the entropy and the number of equivalent hops, which can add two or more decades, and an error of 0.1 eV is 0.75 decades at 400 °C.", "one interstitial's passages over the highest saddle": {"100 °C": {"r²SCAN": -11.5, "PBEsol": -10.9, "RPBE": -9.4, "optB86b-vdW": -10.1}, "400 °C": {"r²SCAN": -0.8, "PBEsol": -0.4, "RPBE": 0.4, "optB86b-vdW": -0.0}, "800 °C": {"r²SCAN": 4.2, "PBEsol": 4.4, "RPBE": 4.9, "optB86b-vdW": 4.7}}}, "the lowest form, in r²SCAN": {"form": "The guest is on a site of Ti, 0.02 Å from its centre. Empty or shared sites: Si (2.5 Å from the guest), Si (4.5 Å from the guest). An atom of Si (2.6 Å from the guest) lies off the sites, 2.25 Å from an atom of Si. An atom of Ti (3.4 Å from the guest) lies off the sites, 2.4 Å from an atom of Si. An atom of Si (5.3 Å from the guest) lies off the sites, 2.26 Å from an atom of Si.", "guest's nearest atoms' distances, Å": {"Si": [2.57, 2.58, 2.58, 2.59, 2.75, 2.76, 2.77, 2.79, 2.81, 3.02], "Ti": [3.19, 3.21, 3.23, 3.3]}, "guest's Bader charge, e": 0.87, "guest's Bader volume, Å³": 14.1, "guest's moment, μB": 0.0, "relaxation volume, Å³": 24.4, "atoms around the guest (x y z from it, Å)": "Si 1.23 -0.71 -2.14; Si 1.21 0.75 2.15; Si -1.19 -0.72 2.17; Si -2.09 0.18 -1.51; Si 0.01 2.75 0.02; Si 2.40 -1.35 0.00; Si 2.43 1.33 0.02; Si -2.33 -1.54 0.12; Si 0.02 -2.81 0.00; Si -2.55 1.60 0.22; Ti 1.19 -2.05 2.13; Ti -1.16 2.05 2.18; Ti -1.20 -2.10 -2.15; Ti 1.35 2.16 -2.10; Ti -0.59 1.01 -3.18"}, "the highest saddle, in r²SCAN": {"on a hop in which": "the guest moves 1.03 Å and an atom of Si moves 0.98 Å", "guest's nearest atoms' distances, Å": {"Si": [2.45, 2.49, 2.62, 2.7, 2.87, 2.96, 3.04], "Ti": [2.5, 2.65, 2.81, 2.93, 3.12]}, "guest's moment, μB": 0.0, "relaxation volume, Å³": 27.9, "atoms around the guest (x y z from it, Å)": "Si -0.70 -1.00 2.13; Si 1.23 -0.97 -1.94; Ti -1.61 0.71 -1.77; Si 2.14 1.41 0.55; Ti 2.14 -1.48 0.50; Si 0.83 1.95 -1.68; Ti -0.31 2.75 0.50; Si -0.32 -2.81 0.46; Ti 0.98 0.68 2.68; Si -2.61 1.29 0.52; Si -1.49 -2.09 -1.62; Ti -2.70 -1.45 0.56"}, "path": {"about": "Energies here are r²SCAN's with the quicker settings, over form A, which is the lowest with the final ones. These hops can be repeated without end, and each round advances the guest by 2.44 Å along [1 0 1] on average.", "forms": {"A": {"energy, eV": 0.0, "form": "The guest is on a site of Ti, 0.02 Å from its centre. Empty or shared sites: Si (2.5 Å from the guest), Si (4.5 Å from the guest). An atom of Si (2.6 Å from the guest) lies off the sites, 2.25 Å from an atom of Si. An atom of Ti (3.4 Å from the guest) lies off the sites, 2.4 Å from an atom of Si. An atom of Si (5.3 Å from the guest) lies off the sites, 2.26 Å from an atom of Si."}, "B": {"energy, eV": 0.43, "form": "The guest lies off the sites, 1.26 Å from the nearest. Empty or shared sites: Si (1.3 Å from the guest), Si (1.3 Å from the guest). An atom of Si (2.4 Å from the guest) lies off the sites, 2.26 Å from an atom of Si. An atom of Si (2.4 Å from the guest) lies off the sites, 2.26 Å from an atom of Si."}, "C": {"energy, eV": 1.46, "form": "The guest lies off the sites, 1.1 Å from the nearest. Empty or shared sites: Si (1.1 Å from the guest), Si (1.4 Å from the guest), Si (3.6 Å from the guest). An atom of Si (2.5 Å from the guest) lies off the sites, 2.24 Å from an atom of Si. An atom of Si (2.5 Å from the guest) lies off the sites, 2.28 Å from an atom of Si. An atom of Si (4.4 Å from the guest) lies off the sites, 2.24 Å from an atom of Si."}, "D": {"energy, eV": 1.56, "form": "The guest is on a site of Si, 0.58 Å from its centre. Empty or shared site: Si (3.0 Å from the guest). An atom of Si (2.4 Å from the guest) lies off the sites, 2.23 Å from an atom of Si. An atom of Si (4.1 Å from the guest) lies off the sites, 2.23 Å from an atom of Si."}, "E": {"energy, eV": 1.17, "form": "The guest is on a site of Si, 0.32 Å from its centre. Empty or shared site: Si (3.4 Å from the guest). An atom of Si (2.6 Å from the guest) lies off the sites, 2.24 Å from an atom of Si. An atom of Si (4.1 Å from the guest) lies off the sites, 2.22 Å from an atom of Si."}, "F": {"energy, eV": 1.24, "form": "The guest is on a site of Si, 0.42 Å from its centre. Empty or shared site: Si (5.1 Å from the guest). An atom of Si (4.3 Å from the guest) lies off the sites, 2.23 Å from an atom of Si. An atom of Si (5.3 Å from the guest) lies off the sites, 2.25 Å from an atom of Si."}, "G": {"energy, eV": 1.57, "form": "The guest is on a site of Si, 0.16 Å from its centre. Empty or shared site: Si (2.8 Å from the guest). An atom of Si (3.5 Å from the guest) lies off the sites, 2.23 Å from an atom of Si. An atom of Si (3.5 Å from the guest) lies off the sites, 2.23 Å from an atom of Si."}}, "hops": [{"from": "B", "to": "C", "in which": "an atom of Si moves 1.73 Å", "top, eV": 1.54}, {"from": "C", "to": "D", "in which": "the guest moves 1.03 Å and an atom of Si moves 0.98 Å", "top, eV": 1.76}, {"from": "D", "to": "E", "in which": "an atom of Si moves 1.24 Å and an atom of Si moves 1.12 Å", "top, eV": 1.59}, {"from": "E", "to": "F", "in which": "an atom of Si moves 1.55 Å, an atom of Si moves 1.4 Å, an atom of Si moves 1.25 Å and an atom of Si moves 1.06 Å", "top, eV": 1.52}, {"from": "F", "to": "G", "in which": "an atom of Si moves 1.37 Å", "top, eV": 1.61}, {"from": "G", "to": "F", "in which": "an atom of Si moves 1.37 Å", "top, eV": 1.61}, {"from": "F", "to": "E", "in which": "an atom of Si moves 1.55 Å, an atom of Si moves 1.4 Å, an atom of Si moves 1.25 Å and an atom of Si moves 1.06 Å", "top, eV": 1.52}, {"from": "E", "to": "D", "in which": "an atom of Si moves 1.24 Å and an atom of Si moves 1.12 Å", "top, eV": 1.59}, {"from": "D", "to": "C", "in which": "the guest moves 1.03 Å and an atom of Si moves 0.98 Å", "top, eV": 1.76}, {"from": "C", "to": "B", "in which": "an atom of Si moves 1.73 Å", "top, eV": 1.54}]}, "run_times": ["r²SCAN relaxation of the perfect supercell, in our DFT code (96 atoms): 31 s on 16 vCPUs (AMD EPYC).", "r²SCAN single points at the full cutoff, on the fine mesh with a search for lower electronic states, and on the coarse mesh, in our DFT code, 8 runs (96 to 97 atoms): 335 to 1,226 s each on 16 vCPUs (AMD EPYC, Intel Xeon).", "single points in PBEsol, RPBE, optB86b-vdW, in our DFT code (96 atoms): 50 s on 8 vCPUs (AMD EPYC).", "relaxations of a reference crystal or molecule in each functional, in our DFT code, 8 runs (1 to 8 atoms): 5 to 85 s each on 8 vCPUs (AMD EPYC).", "a search for forms and paths with the learned potential PET-OMat-S 1.0, which only proposes structures, 2 runs (97 atoms): 845 to 914 s each on 8 vCPUs (AMD EPYC, Intel Xeon).", "a stretch of the search for the lowest path, which is many r²SCAN relaxations and elastic bands, in our DFT code, 3 runs (97 atoms): 739 to 3,152 s each on 16 vCPUs (AMD EPYC, Intel Xeon).", "r²SCAN single points at the full cutoff, on the fine mesh with a search for lower electronic states, and on the coarse mesh, in our DFT code (97 atoms): 26 s on one H100.", "single points in PBEsol, RPBE, optB86b-vdW, in our DFT code (97 atoms): 34 s on one H100."]}